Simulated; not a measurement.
{"property": "local vibrational modes of a defect", "host": "rutile GeO₂", "formula": "GeO2", "defect": "As on a site of Ge paired with Si on a site of Ge", "symbol": "As_Ge–Si_Ge", "charge": "-1", "space_group_of_the_host": "P4_2/mnm", "series": ["Local modes of Si on a site of Ge paired with another defect, in rutile GeO₂", "Local modes of As_Ge–Si_Ge in rutile GeO₂, by charge", "Local modes of As_Ge–Si_Ge(-1) across hosts"], "method": "Every value is calculated by DFT, and not measured, in the plane-wave PAW program VASP 6.6.1, and is in the meta-GGA r²SCAN unless it's under another method's name. The cell has 84 sites, on the lattice of r²SCAN in our DFT code, with one mean-value k-point, a cutoff of 500 eV and the PAW files As_GW, Ge_d, O_GW_new and Si. Its charge has a uniform background, and its forces no correction for that. Each run began with a rough one in PBEsol, from neutral atoms, whose mismatch in charge can set off a BRMIX warning there. The form and spin that it starts from were the lowest at this charge in HSE06, in a search of many sites, shapes and spins in our DFT code, on an earlier build, in which this charge is stable for some Fermi levels. That leaves out states whose carrier spreads into the host's bands. Such a search misses a lower form in about 4% of cases. r²SCAN relaxed that start, and moved the light atom (Si#1) by ±0.02 Å along three axes. The other force constants began as the perfect supercell's in r²SCAN, with guessed springs for new bonds. Those that a local mode needs were then calculated, by further moves along it, until at least 95% of it lay along calculated moves. That analysis is by our own code. To compare methods, the screened hybrid HSE06 and the GGAs PBEsol and RPBE were each set to relax the defect in that cell, and to move it there along the highest of those modes, up to three (only the highest of a degenerate set), allowing for a small change in their shape. All keep that one lattice. Each method's own would change its values. There is no dispersion term, spin–orbit coupling, temperature or zero-point expansion of the lattice.", "lab_check": "For modes of heavier atoms, r²SCAN passed a check against 45 measured lines in semiconductors, with none in an oxide. It found no mode for one. Its harmonic values of the rest were 2.0% off on average and 9% at worst, and its changes between defects in one host were 8% off, with the right sign in 269 of the 270 that were over 3%. HSE06 was about 2% off, and PBEsol and RPBE 3 to 4% too low. Over both H and heavier atoms, 45 isotope shifts were 4.6% off. Most of the measured lines were read in abstracts, reviews and tables, and no mode in a gap of the host's bands was among them.", "known_error": "In 95 defects in oxides, nitrides and other crystals with wide gaps, a cell of about twice this size changed local modes by 0.5% on average and 2.6% at most, but for one that relaxed otherwise. A 2×2×2 k-mesh changed those of about 120 defects by 0.2% on average and 3% at most. Harder PAW files at 950 eV changed 115 defects' modes by 0.5% on average and 7% at most. Moving every atom changed three defects' by at most 0.2%. A mode near a band's edge can count as local in one cell and not in another, and one can be missed if it's weakly localised, above all in a gap, or if it lies mostly on a displaced neighbour. Under 1,000 cm⁻¹ HSE06's values, which come from its forces, are now and then rough. ", "definitions": "A local mode here lies outside the perfect crystal's phonon bands (over 1% above their top, or in a gap and 2.5% clear of them), and has at least 30% of its kinetic energy on the light atoms and their neighbours. The defect's other atoms may have modes of their own, which are given apart, and only where they were calculated and lie over 2% above the bands. The point group is that of the atoms within about 3 Å of the defect, to 0.05 Å. Modes that it makes degenerate are given as one, at their mean, since the cell's shape and its k-points can split them, and can lower the point group too. Wavenumbers are harmonic unless they're called anharmonic, and are for each element's commonest isotope. Whether a mode shows in infrared absorption or Raman scattering isn't calculated. A light atom's force constants and own wavenumbers are with every other atom held, along its three principal axes, and aren't lines of a spectrum. Its quartiles are those of the wavenumbers among which its kinetic energy along that axis is shared once all atoms move. Inside the host's bands these are rough, since they rest mostly on the perfect crystal's force constants, and are no sharp lines. A small v is a vacancy.", "notes": ["The perfect host's force constants were calculated with the PAW file Ge_d_GW in place of Ge_d.", "In the search this charge was not stable in r²SCAN, so it may not occur in equilibrium."], "structure_in_r²SCAN": {"shape": "One As lies on a 6-fold site of Ge, with 6 O at 2.03 to 2.05 Å. One Si lies on a 6-fold site of Ge, with 6 O at 1.73 to 1.88 Å. Those two atoms are 2.88 Å apart.", "point_group": "C2v", "atoms_Å": {"Si#1": "0.000 0.000 0.000", "O#2": "-0.859 0.871 -1.228", "O#3": "0.860 -0.868 -1.232", "O#4": "-0.826 0.830 1.350", "O#5": "0.829 -0.835 1.349", "O#6": "1.326 1.325 -0.024", "O#7": "-1.325 -1.329 -0.032", "As#8": "0.000 0.001 -2.880", "Ge#9": "-0.009 -0.013 2.812"}, "largest_force_left_eV/Å": 0.009}, "electrons_in_r²SCAN": {"net_spin_μB": 0, "least_gap_within_one_spin_at_the_k_point_eV": 1.76, "energies_of_other_net_spins_above_it_unrelaxed_eV": {"2 μB": 2.0}}, "top_of_the_host's_phonon_bands_in_r²SCAN": "864 cm⁻¹, from the force constants of a perfect cell of 144 sites. Those lack the long-range field of the longest longitudinal optical waves, which may lie higher, or in a gap. Without that field a gap among the optical bands can also close, and a mode in it then isn't listed.", "local_modes": [{"r²SCAN_wavenumber_cm⁻¹": 486, "degeneracy": 1, "lies": "in the gap between the host's phonon bands, from 471 to 502 cm⁻¹, but so near them that the longest longitudinal optical waves, which the cell lacks, may reach it", "shares_of_its_kinetic_energy": {"O#6": 0.14, "O#7": 0.11, "Si#1": 0.1, "Ge#9": 0.07, "O#4": 0.04, "O#5": 0.04, "As#8": 0.03}, "moves_for_a_longest_of_1": {"Si#1": "-0.01 0.03 -0.64", "O#2": "-0.15 0.23 0.08", "O#3": "0.06 -0.14 -0.06", "O#4": "0.23 -0.12 -0.49", "O#5": "-0.16 0.08 -0.52", "O#6": "0.33 0.42 -0.85", "O#7": "-0.28 -0.41 -0.74", "As#8": "0.00 -0.01 0.21", "Ge#9": "-0.03 -0.01 0.32"}, "changes_of_bonds_with_those_moves": {"Si#1–O#2": -0.35, "Si#1–O#3": -0.29, "Si#1–O#6": 0.51, "Si#1–O#7": 0.51}, "isotopes_in_r²SCAN": [{"change": "³⁰Si in place of ²⁸Si at Si#1", "wavenumber_cm⁻¹": 484, "shift_cm⁻¹": -2.0}], "by_method_cm⁻¹": {"r²SCAN": 486, "HSE06": 479, "PBEsol": 476, "RPBE": 482}, "methods'_range_as_%_of_their_mean": 2.1}], "light_atoms_in_r²SCAN": [{"atom": "Si#1", "neighbours_Å": {"O#2": 1.733, "O#3": 1.735, "O#4": 1.787, "O#5": 1.79, "O#6": 1.875, "O#7": 1.877}, "principal_axes": [{"axis": "0.00 0.00 1.00", "force_constant_eV/Å²": 36.4, "own_wavenumber_cm⁻¹": 595, "quartiles_cm⁻¹": [490, 600, 680]}, {"axis": "-0.70 0.71 -0.01", "force_constant_eV/Å²": 28.3, "own_wavenumber_cm⁻¹": 524, "quartiles_cm⁻¹": [390, 460, 690]}, {"axis": "0.71 0.70 0.00", "force_constant_eV/Å²": 13.6, "own_wavenumber_cm⁻¹": 364, "quartiles_cm⁻¹": [230, 330, 410]}]}], "bonds_by_method_Å": {"mean from Si#1 to O#2, O#3, O#4 and O#5": {"r²SCAN": 1.761, "HSE06": 1.76, "PBEsol": 1.764, "RPBE": 1.763}}, "host_crystal": {"primitive_cell_Å": ["0.0000 0.0000 2.8701", "4.4116 0.0000 0.0000", "0.0000 4.4116 0.0000"], "supercell_matrices": {"84 sites": [[3, -1, 0], [0, -2, -1], [-1, 1, -2]]}}, "run_times": ["r²SCAN relaxation, force constants and local modes, in VASP, in the small cell (84 atoms): 4,140 s on 16 vCPUs (AMD EPYC).", "HSE06 relaxation and displacements, in VASP, in the small cell (84 atoms): 4,560 s on 32 vCPUs (AMD EPYC).", "PBEsol relaxation and displacements, in VASP, in the small cell (84 atoms): 383 s on 16 vCPUs (AMD EPYC).", "RPBE relaxation and displacements, in VASP, in the small cell (84 atoms): 367 s on 16 vCPUs (AMD EPYC).", "r²SCAN single point at another spin, in VASP, in the small cell (84 atoms): 211 s on 16 vCPUs (AMD EPYC)."]}